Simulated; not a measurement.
{"series": "Adsorption of H2O on H-ended Si", "what_changes": "the face", "about": "These values are gathered from the members' own records, and the series may have further members that aren't given here. A pair of members is compared in the methods that have both. The methods disagree on it if two put it in opposite orders, each by more than any stated margin, and it's otherwise too close to tell if one is within that margin. Signs are counted likewise. A percentage is null where the mean size is within the margin. Agreement between methods doesn't show that they're right.", "quantities": [{"quantity": "adsorption energy, in eV", "methods_and_checks": ["Plane-wave PAW DFT, with one adsorbate in a periodic slab's cell. A learned potential proposed the poses, r²SCAN+rVV10 relaxed the best, and the other functionals took its lowest structure, which they relaxed again on metals and left as it was elsewhere, so another form may be lower in them. Each value is for the lowest structure found in which the adsorbate stays whole, counted from the clean slab and the free adsorbate, and is negative for binding. A member that reacted in every start, or in effect in its lowest structure, is missing. Reactions weren't searched for and no barrier was calculated, so a member with no remark on a lower product may be only metastable too. Members can also differ in their cell, as each one's coverage shows, and unlike surfaces in their slab's thickness and in how fully they're ended."], "members": [{"member": "Si(100)-(2×1), with one H on each dimer atom", "note": "0.8 per nm²; no bond to the surface; its class is unchecked against measurements", "r²SCAN+rVV10": -0.25, "rev-vdW-DF2": -0.21, "RPBE-D3": -0.18, "HSE06-D3": -0.23, "ωB97M-V": -0.26}, {"member": "Si(110), with one H on each top Si atom", "note": "0.8 per nm²; no bond to the surface; its class is unchecked against measurements", "r²SCAN+rVV10": -0.14, "rev-vdW-DF2": -0.12, "RPBE-D3": -0.12, "HSE06-D3": -0.12, "ωB97M-V": -0.14}, {"member": "Si(111), with one H on each top Si atom", "note": "0.9 per nm²; no bond to the surface; its class is unchecked against measurements", "r²SCAN+rVV10": -0.11, "rev-vdW-DF2": -0.11, "RPBE-D3": -0.1, "HSE06-D3": -0.12, "ωB97M-V": -0.11}], "agreement": {"margin": 0.05, "all methods": {"on_each_member's_sign": {"agree": 3, "disagree": 0}, "on_each_pair's_order": {"agree": 2, "disagree": 0, "too_close_to_tell": 1}}, "rev-vdW-DF2 against r²SCAN+rVV10": {"on_each_member's_sign": {"agree": 3, "disagree": 0}, "on_each_pair's_order": {"agree": 2, "disagree": 0, "too_close_to_tell": 1}, "mean_difference": 0.02, "mean_absolute_difference_as_percent_of_the_mean_size": 12.0, "mean_absolute_difference_in_changes_between_members_as_percent_of_their_mean_size": 28.6}, "RPBE-D3 against r²SCAN+rVV10": {"on_each_member's_sign": {"agree": 3, "disagree": 0}, "on_each_pair's_order": {"agree": 2, "disagree": 0, "too_close_to_tell": 1}, "mean_difference": 0.0333, "mean_absolute_difference_as_percent_of_the_mean_size": 20.0, "mean_absolute_difference_in_changes_between_members_as_percent_of_their_mean_size": 42.9}, "HSE06-D3 against r²SCAN+rVV10": {"on_each_member's_sign": {"agree": 3, "disagree": 0}, "on_each_pair's_order": {"agree": 2, "disagree": 0, "too_close_to_tell": 1}, "mean_difference": 0.01, "mean_absolute_difference_as_percent_of_the_mean_size": 10.0, "mean_absolute_difference_in_changes_between_members_as_percent_of_their_mean_size": 21.4}, "ωB97M-V against r²SCAN+rVV10": {"on_each_member's_sign": {"agree": 3, "disagree": 0}, "on_each_pair's_order": {"agree": 2, "disagree": 0, "too_close_to_tell": 1}, "mean_difference": -0.00333, "mean_absolute_difference_as_percent_of_the_mean_size": 2.0, "mean_absolute_difference_in_changes_between_members_as_percent_of_their_mean_size": 7.1}}}]}